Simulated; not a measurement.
{"series": "On bare monoclinic WO₃(001), a reagent hands one F to one W atom, while the rest of it bonds to an O atom", "what_changes": "the reagent", "about": "These values are gathered from the members' own records, and the series may have further members that aren't given here. A pair of members is compared in the methods that have both. The methods disagree on it if two put it in opposite orders, each by more than any stated margin, and it's otherwise too close to tell if one is within that margin. Signs are counted likewise. A percentage is null where the mean size is within the margin. Agreement between methods doesn't show that they're right.", "quantities": [{"quantity": "the adsorption energy, in eV", "methods_and_checks": ["A model of a step in thermal atomic layer etching. Materials and reagents are varied systematically, so this pair needn't be a known or workable etch. A star marks what is bound to the surface. Each gas is the one written molecule, though some would condense or form dimers, as those of Al and Ga do strongly. Plane-wave PAW DFT on slabs in the DFT code, with no zero-point terms. A learned potential proposed the structures, r²SCAN+rVV10 converged them, and any other method is a single point on those. This sort of step hasn't been checked against measurements on surfaces. RPBE has no dispersion term, so can put a state that dispersion binds, as it does a large adsorbed molecule, far too high. The methods' agreement is therefore also counted without it. A search with twice the effort and another seed led DFT to a highest saddle or a product over 0.1 eV lower in 8 of 28 repeated cases (by up to 1.19 eV), and to another sort of outcome in 3. On bare oxides alone, it found a lower one in 4 of 7. Products in which the halogen has also taken the site of one of the surface's O weren't sought, so the series leave out the few that turned up. "], "members": [{"member": "NbF₅", "note": "O* + NbF₅ → O–NbF₄* + F*. The gas is bound as an adduct, by its Nb to the surface's O. HSE06-D3(BJ) is less sure here. Its own record lists a doubt.", "r²SCAN+rVV10": -1.63, "HSE06-D3(BJ)": -1.25, "rev-vdW-DF2": -1.26, "RPBE": -0.13, "ωB97M-V": -1.56}, {"member": "SF₄", "note": "O* + SF₄ → O–SF₃* + F*. HSE06-D3(BJ) is less sure here. Its own record lists a doubt.", "r²SCAN+rVV10": -1.02, "HSE06-D3(BJ)": -0.67, "rev-vdW-DF2": -0.76, "RPBE": 0.16, "ωB97M-V": -0.94}], "agreement": {"margin": 0.03, "all methods but RPBE": {"on_each_member's_sign": {"agree": 2, "disagree": 0}, "on_each_pair's_order": {"agree": 1, "disagree": 0}}, "all methods": {"on_each_member's_sign": {"agree": 1, "disagree": 1}, "on_each_pair's_order": {"agree": 1, "disagree": 0}}, "HSE06-D3(BJ) against r²SCAN+rVV10": {"on_each_member's_sign": {"agree": 2, "disagree": 0}, "on_each_pair's_order": {"agree": 1, "disagree": 0}, "mean_difference": 0.365, "mean_absolute_difference_as_percent_of_the_mean_size": 27.5, "mean_absolute_difference_in_changes_between_members_as_percent_of_their_mean_size": 4.9}, "rev-vdW-DF2 against r²SCAN+rVV10": {"on_each_member's_sign": {"agree": 2, "disagree": 0}, "on_each_pair's_order": {"agree": 1, "disagree": 0}, "mean_difference": 0.315, "mean_absolute_difference_as_percent_of_the_mean_size": 23.8, "mean_absolute_difference_in_changes_between_members_as_percent_of_their_mean_size": 18.0}, "ωB97M-V against r²SCAN+rVV10": {"on_each_member's_sign": {"agree": 2, "disagree": 0}, "on_each_pair's_order": {"agree": 1, "disagree": 0}, "mean_difference": 0.075, "mean_absolute_difference_as_percent_of_the_mean_size": 5.7, "mean_absolute_difference_in_changes_between_members_as_percent_of_their_mean_size": 1.6}, "RPBE against r²SCAN+rVV10": {"on_each_member's_sign": {"agree": 1, "disagree": 1}, "on_each_pair's_order": {"agree": 1, "disagree": 0}, "mean_difference": 1.34, "mean_absolute_difference_as_percent_of_the_mean_size": 101.1, "mean_absolute_difference_in_changes_between_members_as_percent_of_their_mean_size": 52.5}}}]}